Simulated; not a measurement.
{"film": "amorphous In₂O₃", "defect": "an added N₂ molecule", "series": "N₂ molecules in amorphous In₂O₃, from site to site", "method": "Plane-wave PAW DFT in our DFT code, at the one k-point (¼, ¼, ¼) and at the film's own fixed lattice. r²SCAN found the structures, with the middle of a smooth cutoff at 330 eV in the searches and then at 540 eV. HSE06, DD-PBE0 and HISS are single points at those structures, at 510 eV. DD-PBE0 has 1/ε∞ = 0.243 of exact exchange, by the film's calculated ε∞, and HISS is a double range-separated hybrid. An even number of electrons was relaxed without spin, and then tested for a lower magnetic state in r²SCAN, but not in the hybrids. \"HSE06, relaxed\" is no single point, but has each structure converged again in HSE06. At each charge DFT relaxed starting structures about the site. Where a first round of those gave a form of the wanted sort, with an even number of electrons, a learned potential proposed more. The lowest form of that sort was taken, which needn't be the lowest in the cell. Where hops were searched, it then settled, step by step, into any lower minimum that it reaches with its charge kept, either over less than 0.2 eV or, if that minimum is no hop away, by a way no higher than its lowest hop. The film wasn't annealed about it. Only whole, neutral N₂ was searched. The first starts lay within about 3.5 Å of the chosen O, and were followed wherever they relaxed to. No dispersion correction was added, which would lower a molecule's energy in the film. Its turning and rattling are treated as harmonic vibrations, which is crude in a wide void. A formation energy counts from the free molecule at rest. The edges are from a 2×2×2 mesh through Γ. Electrons that spread over more than a quarter of the atoms are the band's, and give no value. Atoms' charges and spins, lengths and harmonic wavenumbers are r²SCAN's, the last with all but the defect's own atoms held. A free energy adds the ideal gases, those atoms' modes and an O₂'s spin states, less the chosen O's three modes for each O of the film that those atoms include or replace, and no other change in the film's vibrations or edges. To see whether the glass itself had relaxed, each of r²SCAN's forms was undone and relaxed, which can miss a gain. A form one hop away wasn't, and may include one. It's the end of a hop that was recorded, and others may end lower. In, Ga and Zn count as bonded to O, F or N within 2.65, 2.35 and 2.5 Å, and to Cl within 0.35 more. Two anions are bonded within 2.1 Å, or 2.3 with Cl. A metal's count of O leaves out an added O₂. Its bond to O is broken or made if it passes that length by 0.15 Å on both sides. Coordinates are in Å from the middle of the defect's anions, or from the O that has most of a lone hole, as are a form's distances to the chosen site and to other forms. The film's change leaves out any atom that is added or taken out, with its bonds.", "film's_making": "The film is modelled by 7 cubic, periodic and stoichiometric cells of 180 atoms, with no surface and no hydrogen of their own. A learned potential cooled each from a melt, at 30 K/ps from 1,900 to 700 K, at no pressure. Most compositions were cooled more slowly, but those like this one then tend to crystallise. 5 more of this film's cells were dropped for beginning to crystallise. r²SCAN relaxed the cells to zero pressure, though a cube keeps a shear stress of about 1 GPa, and aged them: it put a vacancy (neutral, and +2) or a proton at each O, or a hydride beside each metal atom, relaxed, undid that and relaxed again, and kept any form that was over 0.04 eV lower with no O–O or metal–metal bond. A wider search can still find lower ones. A sputtered or ALD film isn't made so, and its structure may differ.", "known_errors": "At 30 sites of ten such defects in three compositions, r²SCAN's search was repeated with up to twice the starts and other random shakes. Of their 55 forms, 51 kept their energy within 0.05 eV. The other four differed by 0.3 to 0.5 eV (20 to 35% of r²SCAN's mean gap), two each way, so a search can miss a lower form. In cells four times as large, relaxed again in r²SCAN at the lower cutoff and with no new search, 55 formation energies moved by 0.13 eV, and 39 levels by 0.12 (root mean squares; both about 9% of that gap). Those of charged added O, of two holes and of two trapped electrons moved by up to 0.5. At the same structures, 16 r²SCAN levels differed in VASP by 0.04 eV, and 47 formation energies by 0.08 (root mean squares; 3 and 6% of that gap).", "lab_check": "No energy or level of this defect in an amorphous film was compared with a measurement, so those and their trends with composition are unchecked.", "cell": {"atoms": "In72 O108", "side_Å": 13.44, "film's_density_g/cm³": 6.77}, "site": "cell 4, site 80, an O that was chosen beside its cell's widest void", "cell's_gap_eV": {"r²SCAN": 0.99, "HSE06": 1.93, "DD-PBE0": 2.55, "HISS": 2.83, "HSE06, relaxed": 2.04}, "charges": [{"charge": "0", "starting_structures": "36", "it_is": "an N₂ molecule", "bonds": ["N–N at 1.102 Å"], "its_anions": [{"atom": "N", "its_metals_(and_how_many_O_each_has)": "none", "Bader_charge_e": 0.0}, {"atom": "N", "its_metals_(and_how_many_O_each_has)": "In at 2.53 Å (5 O), In at 2.64 Å (5 O)", "Bader_charge_e": -0.14}], "from_the_chosen_site_Å": 2.25, "film's_change": {"furthest_move": "O by 1.68 Å", "move_over_0.5_Å": "8 O and 5 In", "bonds_broken": "11 In–O", "bonds_made": "9 In–O"}, "atoms_within_3.5_Å_xyz": "N 0.21 0.50 -0.09; N -0.21 -0.50 0.09; O 1.82 0.81 1.72; In -2.49 0.29 0.82; O -1.91 2.10 -0.01; O 2.36 0.27 -1.67; O 1.90 -2.23 -0.04; O -0.85 1.42 -2.45; O -0.39 -1.69 -2.44; In 2.94 -0.44 0.37; O -1.65 -0.71 2.46; In 0.70 0.25 -2.98; In 0.02 -2.98 -0.78; In -0.21 3.04 -1.20; O -3.02 -0.16 -1.42", "its_own_atoms'_wavenumbers_cm⁻¹": [2294, 315, 297, 255, 182, 137], "formation_energy_eV": {"r²SCAN": 1.17, "HSE06": 1.56, "DD-PBE0": 1.56, "HISS": 1.39}, "to_add_for_a_free_energy_eV": {"against": "1 bar of N₂"}}], "notes": ["At charge 0, this is the form into which it settled while its hops were searched, 0.13 eV under the first search's lowest in r²SCAN.", "At charge 0, relaxing in HSE06 led to another structure, with a move of 0.9 Å, so that has no value.", "At charge 0, the film doesn't go back once the defect is undone, but in r²SCAN stays 0.14 eV over where it began."], "note_on_the_runs": "A run of rough relaxations has up to four, with the time of all and the steps of the longest.", "run_times": ["rough r²SCAN relaxations of a search, in our DFT code, 12 runs (180 to 182 atoms): 92 to 1,043 s each on 4 vCPUs (AMD EPYC, Intel Xeon).", "relaxations with a learned potential, and not DFT (182 atoms): 10 s on one shared H100.", "r²SCAN relaxation and single point, in our DFT code, 4 runs (180 to 182 atoms): 435 to 1,570 s each on 8 vCPUs (Intel Xeon).", "single points in HSE06, DD-PBE0, HISS, with the search for lower states, in our DFT code (182 atoms): 64 s on one H100.", "HSE06 relaxation and single point, in our DFT code (182 atoms): 23 s on one H100.", "r²SCAN force constants by finite differences, in our DFT code, 3 runs (180 to 182 atoms): 293 to 919 s each on 8 vCPUs (AMD EPYC, Intel Xeon).", "the molecule N₂ in each method, with its modes, in our DFT code (2 atoms): 178 s on 8 vCPUs (Intel Xeon).", "single points in HSE06, DD-PBE0, HISS, with the search for lower states, in our DFT code (182 atoms): 882 s on 16 vCPUs (AMD EPYC).", "HSE06 relaxation and single point, in our DFT code (182 atoms): 647 s on 16 vCPUs (AMD EPYC).", "rough r²SCAN relaxations of a search, in our DFT code (180 atoms): 16 s on one H200.", "r²SCAN relaxation and single point, in our DFT code (180 atoms): 17 s on one H200.", "single points in HSE06, DD-PBE0, HISS, with the search for lower states, in our DFT code (180 atoms): 40 s on one H200.", "HSE06 relaxation and single point, in our DFT code (180 atoms): 30 s on one H200.", "single points in r²SCAN, HSE06, DD-PBE0, HISS, with the search for lower states, in our DFT code (180 atoms): 139 s on one H200.", "single points in HSE06, with the search for lower states, in our DFT code (180 atoms): 42 s on one H200."]}